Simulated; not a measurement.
{"formula": "Li6AsS5At", "space_group": "P1", "property": "orbital make-up of the electronic states", "method": {"name": "r²SCAN, with Löwdin's projections of the states", "program": "our DFT code", "known_error": "In our tests on 61 crystals, our DFT code and VASP agreed within 0.05 eV on a centre and 1 point on a share nine times in ten, but another choice of orbitals often changes a share by 10 to 60% of itself, and typically moves a centre by 0.1 eV, or by 0.3 for an early metal's d and 0.7 for a metal's p."}, "notes": ["Our DFT code projects the states on free atoms' orbitals, made orthogonal by Löwdin's method, and our own script averages over energy, so counts and shares are approximate.", "A shell's centre is the mean energy of the middle 80% of its filled states, over all its element's atoms, and its marks are the means around their 10% and 90% points. Its count includes its share of the bonds, so a formally empty shell has one too.", "Energies are from the valence-band top, and states are counted down to −17 eV. A shell may have gaps between its marks, so its centre is a mean and needn't be a level. Weight in a distant band can pull a mark far out, and the centre too.", "The shares of the highest filled and the lowest empty state are means over any states that are degenerate with them. Those within 0.3 eV can differ, since a flatter band nearby can outweigh that state.", "The rest of the states lies in shells that aren't named, such as most elements' outer s, or in no orbital, as between the atoms. Most metals' empty p shells aren't projected on, so their neighbours' counts and shares take in part of that weight.", "These states are calculated without spin–orbit coupling, which would split At 6p.", "The remaining notes are on the crystal's structure and ground state.", "Nearly all the compounds of At from which the hull is built are copies of like elements' compounds, so a missing competing phase is likelier than usual.", "Spin–orbit coupling, left out unless a result names it, is strong in At. In our r²SCAN tests it raised four astatides' formation energies by 0.2 eV per At atom, lowered KAtF₄'s by as much, and narrowed the astatides' gaps by up to 0.9 eV.", "The gap in r²SCAN is typically 20 to 30% too narrow, by our tests.", "With spin–orbit coupling a gap in r²SCAN is usually too narrow, so it needn't be nearer the real one than the gap without."], "values": {"filled_shells": {"As 4s": {"electrons_per_atom": 1.4, "centre_eV": -12.71, "lower_mark_eV": -15.1, "upper_mark_eV": -8.1}, "As 4p": {"electrons_per_atom": 2.7, "centre_eV": null, "lower_mark_eV": null, "upper_mark_eV": -4.1}, "S 3p": {"electrons_per_atom": 5.0, "centre_eV": -1.56, "lower_mark_eV": -4.4, "upper_mark_eV": -0.5}, "At 6p": {"electrons_per_atom": 5.6, "centre_eV": -0.77, "lower_mark_eV": -2.1, "upper_mark_eV": -0.2}}, "shares_within_0.3_eV_of_the_valence_band_top_percent": {"S 3p": 49, "At 6p": 49, "the rest": 2}, "shares_within_0.3_eV_of_the_conduction_band_bottom_percent": {"S 3p": 59, "As 4s": 28, "As 4p": 1, "the rest": 12}, "shares_of_the_highest_filled_state_percent": {"S 3p": 62, "At 6p": 36, "the rest": 1}, "shares_of_the_lowest_empty_state_percent": {"S 3p": 59, "As 4s": 29, "the rest": 12}}, "structure": {"cell": {"a": 7.22, "b": 7.283, "c": 7.275, "alpha": 60.8, "beta": 60.71, "gamma": 60.24}, "sites": [["Li", "1a", 0, 0, 0], ["Li", "1a", 0.0046, 0.5397, 0.6105], ["Li", "1a", 0.4836, 0.5571, 0.6197], ["Li", "1a", 0.4902, 0.1467, 0.0083], ["Li", "1a", 0.6214, 0.5331, 0.0196], ["Li", "1a", 0.9863, 0.179, 0.4768], ["As", "1a", 0.5263, 0.0639, 0.5312], ["S", "1a", 0.3937, 0.9521, 0.4078], ["S", "1a", 0.408, 0.4273, 0.4147], ["S", "1a", 0.4062, 0.9387, 0.8929], ["S", "1a", 0.7721, 0.3179, 0.7842], ["S", "1a", 0.8921, 0.9425, 0.4037], ["At", "1a", 0.0354, 0.5556, 0.0194]], "relaxed_in": "r²SCAN", "starting_structure": "a guess, made by putting other elements into another crystal's structure, with its cell estimated from like compounds, by learned potentials and a fit to DFT's volumes"}, "ground_state": {"method": "r²SCAN", "program": "our DFT code", "energy_above_hull_meV_per_atom": 0, "magnetic_order": "none"}, "notes_on_the_results": {"notes": ["Part of As 4p lies far down, among the s bands, which pull its lower mark down to −12.2 eV, and can pull its centre too, which comes out at −6.55 eV, so neither is given as a value."]}, "run_times": {"this_property": ["Our DFT code, r²SCAN single point with density of states (13 atoms, 100 k-points, 990-point k-mesh for the density of states): 2.1 min on 16 vCPUs (Intel Xeon)."]}}